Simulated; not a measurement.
{"material": "C2/m As₂Te₃(001) on P-3m1 SrZn₂P₂(0001)", "family": "junctions of semiconductors and insulators", "design": {"substrate": "SrZn2P2", "film": "As2Te3", "fit": 1}, "method": "One abrupt interface between two stoichiometric slabs in vacuum, at 0 K, with the film strained to the substrate. Indices are on the axes of each space group's standard setting. Each crystal was relaxed beforehand in r²SCAN+rVV10 in VASP. The learned potential PET-MAD ranked its faces and endings, and with D3 chose the arrangement, and but for magnetic metals and some other magnets set the film's thinning and inner displacements and each slab's far face, which DFT holds as they are. r²SCAN+rVV10 in our DFT code (PAW, 480 eV, dipole correction) relaxed up to 6 Å on each side of the interface, and the same atoms of each slab alone, for up to three pairs of endings. The values are those of the pair with the highest work of separation less the cost of its two cuts, which is the potential's less what the bare slabs gain in DFT. Band edges are those of the unstrained bulk crystals in HSE06, plus any spin–orbit shift from r²SCAN in VASP, lined up by the atoms' potentials in each slab's middle, and followed to the interface along any field there.", "check_against_measurements": {"summary": "The valence offsets were compared with published measurements on 103 pairs, whatever face was measured, and the conduction offsets on 40, many of them derived from measured gaps. They were 0.91 and 0.93 eV off (root mean square). Half of the valence offsets were within 0.38 eV, but 19 missed by over 1 eV, and the worst by 3.9 eV. Sorted afterwards, those with a face that is said to be made neutral by a partly filled plane, or with a warning of a field, did no better than predicting no change, and those with a gap of over 6 eV were about 1.2 eV off. The work and the dipole are unchecked. About a fifth of the library was added after this comparison: most of its magnets, ordered alloys and semimetals, every crystal of over 24 atoms, and those with Pr, Nd or a noble gas.", "properties": {"valence offset": {"bar": "missed, with a mean error in a change of 0.92 eV, against a bar of 0.35 and 1.76 for predicting no change", "least_change_taken_as_resolved": "0.95 eV"}, "conduction offset": {"bar": "missed, with a mean error in a change of 0.70 eV, against a bar of 0.35 and 1.42 for predicting no change", "least_change_taken_as_resolved": "0.95 eV"}}}, "known_limit": "Our DFT code often warns that a k-mesh, which is shifted off Γ, lacks the crystal's symmetry. For 107 bulk crystals with that warning, the HSE06 gaps were within 0.1 eV of VASP's. Its effect on the slabs is untested.", "warnings": ["Spin–orbit coupling may close or invert As₂Te₃'s gap, which these edges don't allow for, so they may be out by a few tenths of an eV.", "Nothing tests how far the two crystals would react in time, or whether this interface could be grown. Other faces, endings or oxygen contents can give very different values."], "caution": "Some of these results are doubtful; see the notes after them.", "substrate": {"formula": "SrZn2P2", "space_group": "P-3m1", "lattice_lengths_A": [4.068, 4.068, 7.079], "face": "(0001)", "cells_in_the_ending": 1, "outer_planes_before_relaxing": "Zn, P at 0.7 Å, Sr at 2.6 Å", "on_the_relaxed_bare_face": "each element's outermost atom lies at a depth of 0.0 Å for Zn, 0.3 Å for P and 2.4 Å for Sr", "hse06_gap_eV": 1.45, "r2scan_rvv10_gap_without_spin_orbit_coupling_eV": 1.05, "spin_orbit_coupling_included": true, "bare_ionisation_energy_eV": 5.01, "bare_electron_affinity_eV": 3.57}, "film": {"formula": "As2Te3", "space_group": "C2/m", "lattice_lengths_A": [14.653, 4.022, 10.022], "face": "(001)", "cells_in_the_ending": 1, "outer_planes_before_relaxing": "As, Te at 1.0 Å, Te at 1.5 Å, As at 3.0 Å", "on_the_relaxed_bare_face": "each element's outermost atom lies at a depth of 0.0 Å for As and 0.8 Å for Te", "note": "The lattice lengths are the unstrained crystal's, and the bare levels the strained film's.", "hse06_gap_eV": 0.67, "r2scan_rvv10_gap_without_spin_orbit_coupling_eV": 0.57, "spin_orbit_coupling_included": true, "bare_ionisation_energy_eV": 4.91, "bare_electron_affinity_eV": 4.25}, "fit": "2 cells of As₂Te₃(001) on 4 of SrZn₂P₂(0001), with [010] along [11-20], in 57.3 Å² and 140 atoms; the film is strained by +1.1% and −3.8% in the plane and +0.3% along its normal", "values": {"valence_offset_eV": -0.38, "conduction_offset_eV": -1.16, "work_of_separation_J_per_m2": 0.51, "shortest_distance_across_A": 2.59, "interface_dipole_eV": -0.48, "alignment": "staggered (type II), with the lower conduction edge in As₂Te₃ and the higher valence edge in SrZn₂P₂"}, "standard_errors": {"valence_offset_eV": 0.2, "conduction_offset_eV": 0.2, "interface_dipole_eV": 0.2}, "definitions": {"valence_offset_eV": "The film's valence edge less the substrate's.", "conduction_offset_eV": "The film's conduction edge less the substrate's.", "work_of_separation_J_per_m2": "The energy to part the interface into two relaxed slabs, with the film still strained.", "shortest_distance_across_A": "The shortest distance between an atom of the substrate and one of the film.", "interface_dipole_eV": "How far joining raises the film's levels against the substrate's, from where a common vacuum level puts them.", "standard_errors": "Rough allowances for tied endings, a field in a slab, charge in r²SCAN's bands or a semimetal's gap on the k-mesh. They aren't statistical, and leave out the method's own error."}, "search": ["the learned potential PET-MAD, with D3's dispersion, relaxed 32 placings, and has a work of separation of 0.63 J/m² for this one", "SrZn₂P₂ ends, before relaxing and in one cell of its face, in Zn, P at 0.7 Å, Sr at 2.6 Å", "As₂Te₃ ends, before relaxing and in one cell of its face, in As, Te at 1.0 Å, Te at 1.5 Å, As at 3.0 Å"], "other_endings": [], "bonding": "shortest distance across 2.59 Å (As–Zn, the film's atom first); contacts within 1.17 times their covalent radii and 0.7 Å of both atoms' shortest: As–Zn 3.5 per nm² at 2.59 Å", "structure": {"cell_A": [[4.068, 0.0, 0.0], [0.0, 14.092, 0.0], [0.0, 0.0, 71.68]], "symbols": "Zn P Sr P Zn Zn P Sr P Zn Zn P Sr P Zn Zn P Sr P Zn Zn P Sr P Zn Zn P Sr P Zn Zn P Sr P Zn Zn P Sr P Zn Zn P Sr P Zn Zn P Sr P Zn Zn P Sr P Zn Zn P Sr P Zn Zn P Sr P Zn Zn P Sr P Zn Zn P Sr P Zn Zn P Sr P Zn As Te Te As Te Te As Te Te As As Te Te As Te Te As Te Te As As Te Te As Te Te As Te Te As As Te Te As Te Te As Te Te As As Te Te As Te Te As Te Te As As Te Te As Te Te As Te Te As", "substrate_atoms": 80, "positions_from_the_learned_potential_A": [[2.03, 1.18, 7.4], [4.06, 2.35, 7.75], [4.07, 0.0, 9.81], [2.03, 1.17, 11.75], [-0.0, 2.35, 12.41], [2.03, 1.17, 14.25], [-0.0, 2.35, 14.92], [0.0, 0.0, 16.87], [2.03, 1.17, 18.82], [-0.0, 2.35, 19.49], [2.03, 1.17, 21.33], [-0.0, 2.35, 22.0], [0.0, 0.0, 23.95], [2.03, 1.17, 25.9], [-0.0, 2.35, 26.57], [2.03, 1.17, 28.41], [4.06, 2.34, 29.06], [0.04, 0.02, 31.06], [2.09, 1.19, 33.06], [0.05, 2.35, 33.62], [4.07, 4.7, 7.4], [2.03, 5.87, 7.75], [2.03, 3.52, 9.81], [4.07, 4.7, 11.75], [2.03, 5.87, 12.41], [4.07, 4.7, 14.25], [2.03, 5.87, 14.92], [2.03, 3.52, 16.87], [4.07, 4.7, 18.82], [2.03, 5.87, 19.49], [4.07, 4.7, 21.33], [2.03, 5.87, 22.0], [2.03, 3.52, 23.95], [4.07, 4.7, 25.9], [2.03, 5.87, 26.57], [4.07, 4.7, 28.41], [2.02, 5.87, 29.07], [1.99, 3.5, 31.03], [3.97, 4.68, 32.95], [1.94, 5.88, 33.46], [2.03, 8.22, 7.4], [4.06, 9.4, 7.75], [4.07, 7.05, 9.81], [2.03, 8.22, 11.75], [-0.0, 9.39, 12.41], [2.03, 8.22, 14.25], [-0.0, 9.39, 14.92], [-0.0, 7.05, 16.87], [2.03, 8.22, 18.82], [-0.0, 9.39, 19.49], [2.03, 8.22, 21.33], [-0.0, 9.39, 22.0], [-0.0, 7.05, 23.95], [2.03, 8.22, 25.9], [-0.0, 9.39, 26.57], [2.03, 8.22, 28.41], [0.01, 9.39, 29.06], [4.02, 7.06, 31.06], [1.98, 8.23, 33.06], [4.02, 9.4, 33.62], [4.07, 11.74, 7.4], [2.03, 12.92, 7.75], [2.03, 10.57, 9.81], [4.07, 11.74, 11.75], [2.03, 12.92, 12.41], [-0.0, 11.74, 14.25], [2.03, 12.92, 14.92], [2.03, 10.57, 16.87], [-0.0, 11.74, 18.82], [2.03, 12.92, 19.49], [-0.0, 11.74, 21.33], [2.03, 12.92, 22.0], [2.03, 10.57, 23.95], [-0.0, 11.74, 25.9], [2.03, 12.92, 26.57], [-0.0, 11.74, 28.41], [2.04, 12.92, 29.07], [2.08, 10.55, 31.03], [0.1, 11.73, 32.94], [2.13, 12.93, 33.46], [1.01, 5.75, 64.28], [3.05, 1.18, 63.49], [3.05, 4.75, 62.81], [1.0, 0.44, 61.51], [1.01, 2.92, 60.38], [3.04, 13.57, 59.73], [3.04, 1.98, 58.62], [3.05, 4.63, 57.15], [1.01, 1.12, 56.69], [1.01, 3.54, 55.67], [3.04, 13.81, 54.4], [3.05, 2.14, 53.39], [3.05, 5.67, 52.91], [1.01, 1.29, 51.45], [1.01, 3.77, 50.32], [3.05, 0.27, 49.74], [3.04, 2.76, 48.6], [3.05, 5.41, 47.13], [1.01, 1.9, 46.67], [1.01, 4.32, 45.65], [3.04, 0.49, 44.38], [3.05, 2.92, 43.38], [1.01, 13.5, 42.9], [1.01, 2.07, 41.43], [1.02, 4.55, 40.28], [2.99, 1.13, 39.67], [3.19, 3.6, 38.52], [3.26, 6.44, 37.3], [1.03, 2.88, 36.45], [1.26, 5.43, 35.86], [3.05, 12.8, 64.28], [1.02, 8.22, 63.49], [1.02, 11.79, 62.81], [3.04, 7.48, 61.51], [3.05, 9.97, 60.38], [1.01, 6.52, 59.73], [1.01, 9.02, 58.62], [1.01, 11.68, 57.15], [3.05, 8.17, 56.69], [3.04, 10.59, 55.67], [1.01, 6.76, 54.4], [1.01, 9.18, 53.39], [1.01, 12.72, 52.91], [3.04, 8.34, 51.45], [3.05, 10.82, 50.32], [1.01, 7.32, 49.74], [1.01, 9.8, 48.6], [1.01, 12.46, 47.13], [3.05, 8.95, 46.67], [3.04, 11.37, 45.65], [1.01, 7.54, 44.38], [1.01, 9.96, 43.38], [3.05, 6.45, 42.9], [3.04, 9.12, 41.43], [3.05, 11.6, 40.29], [1.06, 8.17, 39.66], [0.86, 10.65, 38.52], [0.79, 13.48, 37.3], [3.04, 9.92, 36.44], [2.8, 12.47, 35.86]], "relaxed_positions_A": [[2.03, 1.18, 7.4], [4.06, 2.35, 7.75], [4.07, 0.0, 9.81], [2.03, 1.17, 11.75], [0.0, 2.35, 12.41], [2.03, 1.17, 14.25], [0.0, 2.35, 14.92], [0.0, 0.0, 16.87], [2.03, 1.17, 18.82], [0.0, 2.35, 19.49], [2.03, 1.17, 21.33], [0.0, 2.35, 22.0], [0.0, 0.0, 23.95], [2.03, 1.17, 25.9], [0.0, 2.35, 26.57], [2.03, 1.17, 28.41], [4.06, 2.35, 29.07], [0.03, 0.01, 31.04], [2.08, 1.18, 33.09], [0.03, 2.34, 33.61], [4.07, 4.7, 7.4], [2.03, 5.87, 7.75], [2.03, 3.52, 9.81], [4.07, 4.7, 11.75], [2.03, 5.87, 12.41], [4.07, 4.7, 14.25], [2.03, 5.87, 14.92], [2.03, 3.52, 16.87], [4.07, 4.7, 18.82], [2.03, 5.87, 19.49], [4.07, 4.7, 21.33], [2.03, 5.87, 22.0], [2.03, 3.52, 23.95], [4.07, 4.7, 25.9], [2.03, 5.87, 26.57], [4.07, 4.7, 28.41], [2.03, 5.87, 29.08], [1.99, 3.5, 31.03], [3.98, 4.68, 33.0], [1.96, 5.9, 33.45], [2.03, 8.22, 7.4], [4.06, 9.4, 7.75], [4.07, 7.05, 9.81], [2.03, 8.22, 11.75], [0.0, 9.39, 12.41], [2.03, 8.22, 14.25], [0.0, 9.39, 14.92], [0.0, 7.05, 16.87], [2.03, 8.22, 18.82], [0.0, 9.39, 19.49], [2.03, 8.22, 21.33], [0.0, 9.39, 22.0], [0.0, 7.05, 23.95], [2.03, 8.22, 25.9], [0.0, 9.39, 26.57], [2.03, 8.22, 28.41], [0.01, 9.39, 29.07], [4.04, 7.06, 31.04], [1.99, 8.23, 33.09], [4.04, 9.39, 33.61], [4.07, 11.74, 7.4], [2.03, 12.92, 7.75], [2.03, 10.57, 9.81], [4.07, 11.74, 11.75], [2.03, 12.92, 12.41], [0.0, 11.74, 14.25], [2.03, 12.92, 14.92], [2.03, 10.57, 16.87], [0.0, 11.74, 18.82], [2.03, 12.92, 19.49], [0.0, 11.74, 21.33], [2.03, 12.92, 22.0], [2.03, 10.57, 23.95], [0.0, 11.74, 25.9], [2.03, 12.92, 26.57], [0.0, 11.74, 28.41], [2.04, 12.92, 29.08], [2.07, 10.55, 31.03], [0.09, 11.73, 33.0], [2.11, 12.94, 33.45], [1.02, 5.81, 64.27], [3.06, 1.24, 63.48], [3.05, 4.81, 62.8], [1.01, 0.5, 61.5], [1.01, 2.99, 60.37], [3.05, 13.63, 59.72], [3.04, 2.04, 58.61], [3.05, 4.7, 57.14], [1.01, 1.18, 56.68], [1.01, 3.61, 55.66], [3.04, 13.87, 54.39], [3.05, 2.2, 53.38], [3.05, 5.73, 52.9], [1.01, 1.35, 51.44], [1.02, 3.83, 50.31], [3.05, 0.33, 49.73], [3.04, 2.82, 48.59], [3.05, 5.47, 47.12], [1.01, 1.96, 46.66], [1.01, 4.39, 45.64], [3.04, 0.55, 44.37], [3.05, 2.98, 43.37], [1.01, 13.56, 42.89], [1.01, 2.13, 41.42], [1.03, 4.6, 40.27], [3.04, 1.17, 39.7], [3.18, 3.63, 38.54], [3.19, 6.42, 37.36], [1.01, 2.86, 36.5], [1.16, 5.41, 35.87], [3.05, 12.86, 64.27], [1.02, 8.29, 63.48], [1.02, 11.85, 62.8], [3.04, 7.54, 61.5], [3.05, 10.03, 60.37], [1.01, 6.59, 59.72], [1.01, 9.09, 58.61], [1.02, 11.74, 57.14], [3.05, 8.23, 56.68], [3.05, 10.65, 55.66], [1.01, 6.82, 54.39], [1.02, 9.25, 53.38], [1.01, 12.78, 52.9], [3.04, 8.4, 51.44], [3.05, 10.88, 50.31], [1.01, 7.38, 49.73], [1.01, 9.86, 48.59], [1.02, 12.52, 47.12], [3.05, 9.01, 46.66], [3.05, 11.43, 45.64], [1.01, 7.6, 44.37], [1.02, 10.03, 43.37], [3.05, 6.51, 42.89], [3.04, 9.18, 41.42], [3.03, 11.65, 40.27], [1.02, 8.22, 39.7], [0.88, 10.68, 38.54], [0.87, 13.46, 37.36], [3.05, 9.91, 36.5], [2.9, 12.45, 35.87]], "largest_force_eV_per_A": 0.064}, "notes_on_the_results": {"warnings": ["In r²SCAN's narrower gaps the two crystals' bands overlap, so charge that passes between them may make the offsets too small."]}, "run_times": ["structure search with the learned potential PET-MAD and D3 (140 atoms): 199 s on 16 vCPUs (AMD EPYC).", "r²SCAN+rVV10 potentials and edges of a bulk crystal in our DFT code, 2 runs (5 to 10 atoms): 5 to 6 s each on 16 vCPUs (AMD EPYC).", "HSE06 band edges of a bulk crystal in our DFT code, 2 runs (5 to 10 atoms): 10 to 19 s each on 16 vCPUs (AMD EPYC, Intel Xeon).", "r²SCAN+rVV10 relaxation of a slab in our DFT code, 3 runs (60 to 140 atoms): 39 to 610 s each on 16 vCPUs (AMD EPYC, Intel Xeon).", "r²SCAN+rVV10 single point of a slab in our DFT code, 3 runs (60 to 140 atoms): 112 to 397 s each on 16 vCPUs (AMD EPYC, Intel Xeon)."]}